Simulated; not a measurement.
{"series": "Adsorption of single atoms on fluorinated hexagonal La₂O₃(0001), with 15.0 F per nm²", "what_changes": "the element", "about": "These values are gathered from the members' own records, and the series may have further members that aren't given here. A pair of members is compared in the methods that have both. The methods disagree on it if two put it in opposite orders, each by more than any stated margin, and it's otherwise too close to tell if one is within that margin. Signs are counted likewise. A percentage is null where the mean size is within the margin. Agreement between methods doesn't show that they're right.", "quantities": [{"quantity": "adsorption energy, in eV", "methods_and_checks": ["Plane-wave PAW DFT, with one adsorbate in a periodic slab's cell. A learned potential proposed the poses, r²SCAN+rVV10 relaxed the best, and the other functionals took its lowest structure, which they relaxed again on metals and left as it was elsewhere, so another form may be lower in them. Each value is for the lowest structure found in which the adsorbate stays whole, counted from the clean slab and the free adsorbate, and is negative for binding. A member that reacted in every start, or in effect in its lowest structure, is missing. Reactions weren't searched for and no barrier was calculated, so a member with no remark on a lower product may be only metastable too. Members can also differ in their cell, as each one's coverage shows, and unlike surfaces in their slab's thickness and in how fully they're ended."], "members": [{"member": "H", "note": "0.8 per nm²; H bonded to the surface's O at 0.99 Å, reaching below the outermost atoms; counted from a metastable form of the clean slab; on a denser k-mesh than usual; its class is unchecked against measurements", "r²SCAN+rVV10": -0.67, "rev-vdW-DF2": -0.78, "RPBE-D3": -0.76}, {"member": "N", "note": "0.8 per nm²; N bonded to the surface's La at 2.50 Å, with 2 La–O and 1 La–F bonds of the slab opened, reaching below the outermost atoms; counted from a metastable form of the clean slab; its class is unchecked against measurements", "r²SCAN+rVV10": -1.98, "rev-vdW-DF2": -2.29, "RPBE-D3": -1.94, "HSE06-D3": -1.98, "ωB97M-V": -1.86}, {"member": "O", "note": "0.8 per nm²; O bonded to the surface's La at 2.49 Å, with 4 La–F bonds of the slab opened, reaching below the outermost atoms; counted from another form of the clean slab, 0.53 eV below its first in r²SCAN+rVV10; counted from a metastable form of the clean slab; its class is unchecked against measurements; its own record has a doubt", "r²SCAN+rVV10": -2.85, "rev-vdW-DF2": -3.16, "RPBE-D3": -2.74, "HSE06-D3": -2.65, "ωB97M-V": -2.82}, {"member": "F", "note": "0.8 per nm²; F bonded to the surface's La at 2.41 Å, with 1 La–F bond of the slab opened; counted from a metastable form of the clean slab; its class is unchecked against measurements", "r²SCAN+rVV10": -3.1, "rev-vdW-DF2": -3.21, "RPBE-D3": -2.95, "HSE06-D3": -2.63, "ωB97M-V": -2.84}, {"member": "Cl", "note": "0.8 per nm²; Cl bonded to the surface's La at 2.91 Å; counted from a metastable form of the clean slab; its class is unchecked against measurements", "r²SCAN+rVV10": -1.49, "rev-vdW-DF2": -1.36, "RPBE-D3": -1.21, "HSE06-D3": -1.23, "ωB97M-V": -1.23}], "agreement": {"margin": 0.05, "all methods": {"on_each_member's_sign": {"agree": 5, "disagree": 0}, "on_each_pair's_order": {"agree": 9, "disagree": 0, "too_close_to_tell": 1}}, "rev-vdW-DF2 against r²SCAN+rVV10": {"on_each_member's_sign": {"agree": 5, "disagree": 0}, "on_each_pair's_order": {"agree": 9, "disagree": 0, "too_close_to_tell": 1}, "mean_difference": -0.142, "mean_absolute_difference_as_percent_of_the_mean_size": 9.6, "mean_absolute_difference_in_changes_between_members_as_percent_of_their_mean_size": 17.4}, "RPBE-D3 against r²SCAN+rVV10": {"on_each_member's_sign": {"agree": 5, "disagree": 0}, "on_each_pair's_order": {"agree": 10, "disagree": 0}, "mean_difference": 0.098, "mean_absolute_difference_as_percent_of_the_mean_size": 6.6, "mean_absolute_difference_in_changes_between_members_as_percent_of_their_mean_size": 13.7}, "HSE06-D3 against r²SCAN+rVV10": {"on_each_member's_sign": {"agree": 4, "disagree": 0}, "on_each_pair's_order": {"agree": 5, "disagree": 0, "too_close_to_tell": 1}, "mean_difference": 0.233, "mean_absolute_difference_as_percent_of_the_mean_size": 9.9, "mean_absolute_difference_in_changes_between_members_as_percent_of_their_mean_size": 25.8}, "ωB97M-V against r²SCAN+rVV10": {"on_each_member's_sign": {"agree": 4, "disagree": 0}, "on_each_pair's_order": {"agree": 5, "disagree": 0, "too_close_to_tell": 1}, "mean_difference": 0.168, "mean_absolute_difference_as_percent_of_the_mean_size": 7.1, "mean_absolute_difference_in_changes_between_members_as_percent_of_their_mean_size": 14.6}}}]}